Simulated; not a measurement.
{"material": "amorphous Ge₃₁Si₇S₆₂", "family": "chalcogenide glasses", "design": {"Ge": 31, "As": 0, "Sb": 0, "Si": 7, "Ga": 0, "chalcogens": {"S": 100}}, "nominal_atomic_percent": {"Ge": 31, "Si": 7, "S": 62.0}, "method": "One small cell of this glass, which a learned potential quenched from the melt. r²SCAN-D3 in the DFT code relaxed the atoms without spin, in a cell whose volume the potential had set, and HSE06 was run on the result. A gap lies between a cell's highest filled and lowest empty levels at Γ. The gap without tail states leaves about four orbitals per hundred atoms out of each band. The formation energy is from the elements' crystals, with no correction. The quench is many orders of magnitude faster than any real melt's, and the glass has no hydrogen or pores, so a deposited film may be denser or lighter. This composition may crystallise or unmix when it is really melted. In tests r²SCAN-D3 lowered the potential's resting cells by 20 to 75 meV/atom, so the potential's structures are approximate.", "check_against_measurements": "None of these values has been checked against measurements.", "atoms_in_the_cell": {"Ge": 25, "S": 50, "Si": 5}, "shows_crystalline_order": false, "formation_energy_ev_per_atom": -0.33, "r2scan_gap_ev": 1.637, "r2scan_gap_without_tail_states_ev": 2.379, "hse06_gap_ev": 2.225, "hse06_gap_without_tail_states_ev": 2.996, "relaxation": {"converged": true, "steps": 12, "energy_change_ev": -1.943, "largest_force_left_ev_per_angstrom": 0.057}, "structure_from_the_learned_potential": {"cubic_cell_side_angstrom": 12.96, "positions_angstrom": {"Ge": [[6.98, 7.82, 4.719], [0.012, 12.069, 12.874], [0.755, 2.623, 1.601], [10.565, 10.541, 7.169], [3.567, 10.521, 6.186], [4.972, 0.268, 4.338], [4.24, 9.216, 9.344], [9.603, 4.251, 8.616], [7.213, 9.888, 2.563], [5.449, 7.88, 12.33], [12.3, 12.719, 2.875], [2.619, 9.884, 12.399], [7.742, 6.188, 1.952], [7.574, 1.5, 12.957], [0.865, 0.929, 10.569], [3.332, 1.869, 7.24], [9.41, 8.45, 9.011], [0.071, 4.331, 9.305], [3.326, 7.602, 6.443], [7.843, 5.948, 6.978], [9.646, 3.434, 0.458], [5.144, 12.143, 0.981], [10.264, 0.149, 5.348], [11.672, 4.157, 1.721], [6.74, 0.45, 6.906]], "S": [[0.687, 9.93, 0.489], [7.267, 8.217, 0.694], [2.913, 1.978, 10.901], [3.518, 8.085, 0.433], [0.41, 5.481, 7.405], [1.594, 5.182, 10.754], [3.007, 12.239, 4.872], [0.006, 10.904, 4.023], [5.348, 5.883, 11.297], [3.674, 4.056, 7.982], [5.85, 2.685, 12.132], [4.332, 7.154, 8.381], [11.038, 4.946, 10.182], [11.446, 8.633, 7.806], [11.7, 1.486, 4.099], [6.489, 5.576, 5.284], [5.337, 2.051, 5.697], [8.811, 1.842, 6.468], [4.824, 1.029, 2.235], [9.367, 1.959, 11.722], [1.273, 0.286, 1.767], [11.002, 12.232, 1.17], [10.57, 5.098, 3.504], [6.768, 12.077, 4.956], [8.979, 10.728, 8.684], [10.493, 8.673, 2.194], [8.412, 5.27, 12.659], [9.717, 10.163, 5.065], [3.604, 11.889, 12.316], [12.553, 6.179, 1.119], [12.875, 2.506, 12.256], [7.159, 12.273, 12.94], [11.688, 12.428, 7.056], [0.077, 2.21, 8.732], [5.907, 9.427, 10.811], [2.758, 5.903, 5.134], [7.498, 4.975, 8.947], [4.688, 8.833, 5.111], [4.983, 10.404, 2.327], [1.815, 9.226, 6.681], [2.597, 3.795, 0.884], [7.726, 8.151, 7.058], [1.821, 2.669, 5.643], [5.658, 5.196, 1.698], [9.944, 5.262, 6.661], [4.687, 11.034, 8.046], [8.248, 2.385, 1.92], [9.496, 2.007, 8.399], [12.452, 7.687, 4.547], [2.206, 9.363, 10.246]], "Si": [[6.303, 4.671, 12.735], [11.506, 6.879, 2.816], [2.148, 4.495, 6.614], [1.834, 3.448, 11.924], [11.412, 9.457, 3.968]]}}, "structure_relaxed_by_dft": {"cubic_cell_side_angstrom": 12.96, "positions_angstrom": {"Ge": [[6.813, 8.54, 5.029], [0.021, 11.808, 12.765], [0.683, 2.343, 1.19], [10.506, 10.805, 7.196], [3.459, 10.639, 6.353], [4.974, 0.246, 4.466], [4.057, 9.203, 9.447], [9.689, 4.46, 8.209], [7.367, 9.929, 2.639], [5.505, 7.751, 12.465], [12.151, 12.561, 2.75], [2.637, 9.737, 12.578], [7.896, 6.086, 2.158], [7.668, 1.317, 0.148], [1.266, 0.769, 10.059], [3.122, 1.888, 7.114], [9.016, 9.278, 9.254], [0.083, 4.389, 9.203], [3.139, 7.657, 6.515], [7.829, 6.31, 6.87], [9.771, 3.16, 0.605], [5.118, 12.066, 1.147], [9.943, 0.109, 4.978], [11.819, 3.955, 1.753], [6.83, 0.862, 6.998]], "S": [[0.721, 9.777, 0.675], [7.313, 8.124, 0.806], [3.144, 1.98, 10.701], [3.566, 7.943, 0.551], [0.388, 5.6, 7.367], [1.43, 5.163, 10.826], [2.957, 12.272, 4.974], [12.933, 10.796, 3.883], [5.567, 5.745, 11.464], [3.49, 4.043, 7.982], [6.027, 2.548, 12.208], [4.115, 7.185, 8.434], [10.976, 4.915, 9.969], [11.236, 9.23, 8.536], [11.57, 1.398, 3.841], [6.614, 6.235, 5.006], [5.201, 2.137, 5.62], [8.776, 2.081, 6.044], [4.844, 0.973, 2.342], [9.49, 1.726, 11.875], [1.188, 0.236, 1.809], [10.955, 11.95, 1.034], [10.884, 4.793, 3.594], [6.665, 12.091, 5.29], [8.659, 11.371, 8.276], [10.528, 8.364, 2.293], [8.623, 5.058, 12.858], [9.841, 9.675, 5.271], [3.604, 11.783, 12.483], [12.659, 5.935, 1.088], [12.956, 2.214, 11.974], [7.126, 12.137, 0.097], [11.583, 12.605, 6.637], [0.128, 2.245, 8.682], [5.809, 9.264, 10.839], [2.791, 6.011, 5.123], [7.506, 4.886, 8.544], [4.434, 8.953, 5.162], [5.103, 10.387, 2.542], [1.682, 9.355, 6.818], [2.519, 3.542, 0.792], [7.358, 8.441, 7.312], [1.692, 2.799, 5.447], [5.892, 4.917, 1.916], [9.989, 5.944, 6.564], [4.568, 11.053, 8.225], [8.417, 2.139, 2.078], [9.988, 2.308, 7.708], [12.744, 7.578, 4.48], [2.085, 9.413, 10.432]], "Si": [[6.488, 4.496, 12.923], [11.709, 6.658, 2.867], [2.077, 4.547, 6.529], [1.886, 3.296, 11.716], [11.483, 9.249, 4.015]]}}, "run_times": ["a learned potential's quench at 0.5 K/ps in LAMMPS, 4 melts to a run, 4 runs (400 atoms): 4,665 to 4,936 s each on 4 vCPUs (AMD EPYC, Intel Xeon).", "a learned potential's quench of 6 small cells in LAMMPS (81 atoms): 266 s on 4 vCPUs (Intel Xeon).", "r²SCAN-D3 relaxation, 6 runs (80 to 81 atoms): 86 to 373 s each on 16 vCPUs (AMD EPYC, Intel Xeon).", "r²SCAN-D3 single point, 6 runs (80 to 81 atoms): 7 to 14 s each on 16 vCPUs (AMD EPYC).", "HSE06 single point, 6 runs (80 to 81 atoms): 17 to 62 s each on 16 vCPUs (AMD EPYC, Intel Xeon)."]}